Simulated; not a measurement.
{"what": "One Ar atom of 25 eV hits bare TiN(100), along the normal, as an ion from a plasma would", "aimed_at": "a point 0.1 Å from the highest atom, which is N", "series": "Other records change one of the energy, the projectile, the angle, the aim and the surface.", "method": "Born–Oppenheimer dynamics on r²SCAN forces from plane-wave PAW DFT in VASP, at a cutoff of 400 eV, with the PAW files Ti_sv_GW, N_GW_new and Ar_GW, the Γ point, Gaussian smearing of 0.2 eV and no dipole correction. Our script moved the atoms by velocity Verlet, with a varying time step. The slab was relaxed in r²SCAN, to forces of 0.03 eV/Å, and starts at rest, with no thermal or zero-point motion. The Ar arrives as a neutral atom with 25 eV far from the surface, and stands for an ion that has been neutralised on its way in. The atoms at the slab's back are on weak springs, with friction and a mass of at least 16 daltons, so that they take up the shock as a deep solid would. Atoms over 5.3 Å to the side of the first contact have a weaker friction, which takes up what would have spread sideways, unless the projectile has touched them or they're off their sites. Spin-polarised states are tried as atoms come loose, but only for H and for those with two or more unpaired electrons when free, and not always for fast ones, which can be taken out from 1 Å beyond a bond's length. If a trial's state is lower, and the atom or group that gains the moment is loose, that gets the difference back as motion, having been pulled back by too high a state. Otherwise the difference is lost. Whatever comes clear of the slab is taken out of the cell, and its energy is corrected for the rest of its way by calculating it and the slab apart. The run ends 60 fs after the last atom had 1 eV or was on its way out, or at a limit of time or steps. It goes on for up to 510 fs after the hardest collision while a halogen, or a projectile heavier than He, is driven in and most of the energy is potential, since it may then rebound. If a bond has changed, an atom other than H is over 2 Å from its place, or the slab has gained or lost an atom, it's then relaxed with its back held, which is a sudden quench.", "surface": "The slab was cut from the bulk crystal, with 4 atomic layers. The lowest 2 are held at the bulk's places. For this impact it was repeated sideways, to 2.5 times the area and thickened by 2.1 Å of its crystal. The cell is Ti₁₀₀N₁₀₀, over 178 Å², and 8.5 Å thick. Here only 40 atoms count as its back, and the rest are free.", "known_errors": "This is one trajectory, and no yield or mean. The first collision changes smoothly with the aim and the energy, but what leaves and what damage stays can change wholly with a shift of a few tenths of an Å, as a real surface's vibrations would bring. The surface is undamaged, where one under a plasma is soon disordered. The electrons stay in their ground state, so an ion's neutralisation energy and any heating of the electrons are left out. Along the part of its path that lies no more than 1 Å outside the slab, Lindhard and Scharff's formula puts the projectile's loss to them at 0.2 eV (under 1% of its energy), which is only a rough guide for so slow an atom. The usual cells' sizes and frictions were tested with the learned potential NEP89 and a ZBL repulsion, on 780 impacts of Ar at 25 to 75 eV on 13 surfaces, against cells of about 800 to 1,500 atoms, which for the amorphous ones were wider but no deeper. The projectile's fate was the same in 97%, and the energy that it kept differed by a mean 0.4% of the impact's. Where either cell lost an atom off its top, both lost as many in about 70%. The counts of broken bonds differed by 28% of their mean. This sort of impact hasn't been checked against measurements.", "depths": "Depths count down from the host's top, which is the highest atom of its own elements in the slab at rest, outside any loose molecule, and are negative above that. Bonds are judged by distance.", "first_atoms_near_the_line_of_flight_in_r²SCAN": [{"atom": "N", "depth_Å": 0.0, "off_the_line_by_Å": 0.1, "bonded_to": "5 Ti", "its_shortest_bond_Å": 2.12, "Bader_charge_e": -1.77}, {"atom": "Ti", "depth_Å": 2.18, "off_the_line_by_Å": 0.1, "bonded_to": "6 N", "its_shortest_bond_Å": 2.11, "Bader_charge_e": 1.76}, {"atom": "N", "depth_Å": 4.28, "off_the_line_by_Å": 0.1, "bonded_to": "6 Ti", "its_shortest_bond_Å": 2.1, "Bader_charge_e": -1.83}, {"atom": "Ti", "depth_Å": 6.38, "off_the_line_by_Å": 0.1, "bonded_to": "6 N", "its_shortest_bond_Å": 2.07, "Bader_charge_e": 1.81}], "outcome_in_r²SCAN": "The Ar is reflected, and keeps 4.41 eV (17.6% of its energy). Nothing else leaves within 238 fs. No bond is left broken or new.", "the_trajectory_in_r²SCAN": {"fs": 238, "steps": 109, "the_projectile's_greatest_depth_Å": -0.68, "its_closest_approaches_Å": {"N": 1.59, "Ti": 2.24}, "what_came_clear": [{"what": "Ar", "through": "the top", "clear_after_fs": 141, "kinetic_energy_far_away_eV": 4.41, "degrees_from_the_normal": 20, "turned_by_degrees": 160, "cost_of_the_rest_of_its_way_when_taken_out_eV": 0.02}], "greatest_kinetic_energy_of_one_of_the_slab's_atoms_eV": {"Ti": {"in_the_trajectory": 6.82, "from_a_head-on_collision_of_two_free_atoms": 24.8}, "N": {"in_the_trajectory": 6.03, "from_a_head-on_collision_of_two_free_atoms": 19.22}}, "where_the_energy_is_at_the_end_eV": {"the_motion_of_all_that_left": 4.41, "the_motion_of_all_that_stayed": 6.02, "potential_energy": 9.63, "taken_up_by_friction": 4.96, "lost_by_the_total's_error": -0.01}, "some_steps": {"columns": ["fs", "the projectile's depth, Å", "its kinetic energy, eV", "its nearest atom, Å", "the slab's kinetic energy, eV", "the potential energy, eV"], "rows": [[1.2, -3.57, 25.03, "N 3.57", 0.0, -0.03], [7.1, -2.92, 24.89, "N 2.92", 0.0, 0.09], [13.1, -2.27, 23.72, "N 2.29", 0.03, 1.23], [19.4, -1.63, 17.64, "N 1.77", 1.06, 6.29], [23.9, -1.26, 10.52, "N 1.66", 4.5, 9.95], [28.5, -0.98, 5.2, "N 1.79", 5.59, 14.09], [54.3, -0.94, 2.83, "N 2.35", 5.77, 16.51], [70.4, -1.53, 3.9, "Ti 2.72", 6.65, 14.43], [83.9, -2.1, 4.29, "Ti 3.04", 6.59, 13.73], [97.6, -2.69, 4.43, "Ti 3.39", 7.34, 12.48], [124.0, -3.84, 4.44, "N 3.72", 11.83, 7.11], [138.6, -4.48, 4.43, "N 3.78", 8.13, 10.42], [180.1, null, null, null, 7.56, 9.65], [221.4, null, null, null, 6.56, 9.63]]}}, "the_hardest_collision": {"about": "The step with the greatest force on the projectile, before anything had left. Its potential energy counts from the slab at rest and the projectile far away, and is a single point in each method on r²SCAN's structures. ", "fs": 23.9, "depth_Å": -1.26, "nearest_atom": "N", "distance_Å": 1.66, "r²SCAN_force_eV_per_Å": 20.7, "the_projectile's_kinetic_energy_eV": 10.52, "potential_energy_eV": {"r²SCAN": 9.95, "r²SCAN+rVV10": 9.75, "PBEsol": 9.25, "RPBE": 10.4}, "the_methods'_spread": "1.15 eV, which is 5% of the impact's energy"}, "starting_structure": {"about": "36 atoms at and beneath the first contact, relaxed in r²SCAN. All places are in Cartesian Å, with x and y from the aim, and z from the host's top. The line of flight crosses x = y = 0 at z = -0.02.", "cell": [[12.673, 4.224, 0.0], [-4.224, 12.673, 0.0], [0.0, 0.0, 22.5]], "atoms": ["N -0.09 -0.03 0.00", "N 2.02 2.08 0.00", "N 2.02 -2.15 0.00", "N -2.20 2.08 0.00", "N -2.20 -2.15 0.00", "N 4.13 -0.03 0.00", "N -0.09 4.19 0.00", "N -0.09 -4.26 0.00", "N -4.32 -0.03 0.00", "Ti 2.02 -0.03 -0.18", "Ti -0.09 2.08 -0.18", "Ti -0.09 -2.15 -0.18", "Ti -2.20 -0.03 -0.18", "Ti 4.13 2.08 -0.18", "Ti 2.02 4.19 -0.18", "Ti 4.13 -2.15 -0.18", "Ti 2.02 -4.26 -0.18", "Ti -2.20 4.19 -0.18", "N 2.02 -0.03 -2.16", "N -0.09 2.08 -2.16", "N -0.09 -2.15 -2.16", "N -2.20 -0.03 -2.16", "Ti -0.09 -0.03 -2.18", "Ti 2.02 2.08 -2.18", "Ti 2.02 -2.15 -2.18", "Ti -2.20 2.08 -2.18", "Ti -2.20 -2.15 -2.18", "Ti 4.13 -0.03 -2.18", "Ti -0.09 4.19 -2.18", "Ti -0.09 -4.26 -2.18", "Ti -4.32 -0.03 -2.18", "Ti 2.02 -0.03 -4.26", "Ti -0.09 2.08 -4.26", "Ti -0.09 -2.15 -4.26", "Ti -2.20 -0.03 -4.26", "N -0.09 -0.03 -4.28"]}, "run_times": ["r²SCAN relaxation in VASP, 2 runs (200 atoms): 3,911 to 8,617 s each on 32 vCPUs (AMD EPYC).", "single points of a free atom or molecule in VASP, in several spin states (r²SCAN) (1 atoms): 32 s on 16 vCPUs (AMD EPYC).", "a leg of a r²SCAN trajectory in VASP, 4 runs (201 atoms): 1,934 to 12,255 s each on 32 vCPUs (AMD EPYC, Intel Xeon).", "single points in VASP (r²SCAN, r²SCAN+rVV10, PBEsol, RPBE), 2 runs (200 to 201 atoms): 1,708 to 2,329 s each on 32 vCPUs (AMD EPYC).", "single points of a free atom or molecule in VASP, in several spin states (r²SCAN, r²SCAN+rVV10, PBEsol, RPBE) (1 atoms): 54 s on 16 vCPUs (AMD EPYC).", "r²SCAN relaxation in VASP, after an impact (200 atoms): 5,830 s on 32 vCPUs (AMD EPYC).", "r²SCAN single point in VASP, with Bader's charges by critic2 (200 atoms): 1,158 s on 32 vCPUs (AMD EPYC)."]}